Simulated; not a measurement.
{"formula": "Tl2TeAt4", "space_group": "I4/mmm", "property": "effective masses", "method": {"name": "r²SCAN+rVV10 without spin–orbit coupling or phonons, as the bare bands' conductivity masses, averaged over each edge's carriers at 300 K", "program": "The DFT code and BoltzTraP2 26.3.1"}, "notes": ["A carrier's mass is the harmonic mean over directions.", "The distance to the next band is the least at one k-point, among the states within 0.1 eV of the edge.", "Spin–orbit coupling on its heavy atoms can change the masses markedly.", "Coordinates of k are in the reciprocal axes of the conventional cell.", "The remaining notes are on the crystal's structure and ground state.", "Nearly all the compounds of At from which the hull is built are copies of like elements' compounds, so a missing competing phase is likelier than usual.", "Spin–orbit coupling, left out unless a result names it, is strong in At. In our r²SCAN tests it raised four astatides' formation energies by 0.2 eV per At atom, lowered KAtF₄'s by as much, and narrowed the astatides' gaps by up to 0.9 eV.", "Without spin–orbit coupling, a narrow gap in r²SCAN+rVV10 of a compound of Sb, Te, Hg or Tl can be too wide as well as too narrow.", "With spin–orbit coupling a gap in r²SCAN+rVV10 is usually too narrow, so it needn't be nearer the real one than the gap without."], "caution": "Some of these results are doubtful; see the notes after them.", "values": {"electron_mass_mₑ": 0.31, "electron_masses_by_direction_mₑ": {"in the ab plane": 0.21, "along c": 3.1}, "electron_density_of_states_mass_mₑ": 1.2, "effective_density_of_conduction_states_at_300_K_per_cm3": 3.3e+19, "conduction_bottom_at": "near k = (0.51, 0, 0)", "distance_to_the_next_conduction_band_eV": 1.34, "hole_mass_mₑ": 1.6, "hole_masses_by_direction_mₑ": {"in the ab plane": 2.2, "along c": 1.1}, "hole_density_of_states_mass_mₑ": 1.5, "effective_density_of_valence_states_at_300_K_per_cm3": 4.5e+19, "valence_top_at": "zone-boundary point k = (0, 0, 1)", "distance_to_the_next_valence_band_eV": 0.58}, "structure": {"cell": {"a": 8.343, "c": 8.717}, "sites": [["Tl", "4d", 0, 0.5, 0.25], ["Te", "2a", 0, 0, 0], ["At", "8h", 0.2602, 0.2602, 0]], "relaxed_in": "r²SCAN+rVV10", "starting_structure": "a guess, made by putting other elements into another crystal's structure, with its cell estimated from like compounds, by learned potentials and a fit to DFT's volumes"}, "ground_state": {"method": "r²SCAN+rVV10", "program": "dft", "energy_above_hull_meV_per_atom": 49, "magnetic_order": "none"}, "notes_on_the_results": {"on_the_method": {"known_error": "Spin–orbit coupling takes much of this crystal's gap, so these masses can be far off, which our tests don't cover."}}, "run_times": {"this_property": ["r²SCAN+rVV10 single point with band energies (7 atoms, 3×3×3 k-mesh, bands at 27 k-points): 22 s on 4 vCPUs (Intel Xeon).", "r²SCAN+rVV10 single point with band energies, 5 runs (7 atoms, 3×3×3 k-mesh): from 8 s (bands at 150 k-points) to 35 s (bands at 253 k-points) on 16 vCPUs, summing to 2.0 min.", "BoltzTraP2, band interpolation and Boltzmann transport (7 atoms, 3 bands, 646 irreducible k-points): 17 s on 4 vCPUs (AMD EPYC).", "Together these used 34 vCPU-minutes."]}}